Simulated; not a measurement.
{"series": "Selective deposition: MoCl₅ [molybdenum pentachloride] on a layer of OctPO₃H₂ [octylphosphonic acid] on each surface", "what_changes": "the surface", "about": "These values are gathered from the members' own records, and the series may have further members that aren't given here. A pair of members is compared in the methods that have both. The methods disagree on it if two put it in opposite orders, each by more than any stated margin, and it's otherwise too close to tell if one is within that margin. Signs are counted likewise. A percentage is null where the mean size is within the margin. Agreement between methods doesn't show that they're right.", "quantities": [{"quantity": "the whole precursor's adsorption energy on the full layer, in eV", "methods_and_checks": ["Plane-wave PAW DFT on slabs in the DFT code. Learned potentials proposed the structures, r²SCAN+rVV10 converged them, and any other method is a single point on those. Energies have no zero-point terms. Each member has the fastest of its searched reactions, by transition-state theory at 250 °C and 10 Pa, so the sort can change along the series. A product can fall back until its by-product leaves, or until a further step uses it up, which is assumed to take a second. An H atom that splits off an arriving molecule on a metal is assumed not to return. The layer is one packing in a small periodic cell, on an ideal slab, and a missing molecule repeats in every cell. A real layer has a range of gaps, and boundaries and dirt, and can spread aside to make room. A co-reactant can also change it, as by hydrolysing a silane's remaining ligands. So these numbers don't say whether a real film grows. No barrier in a layer has been checked against a measurement. Forty cases on layers were searched again, from another seed and with twice the effort. In r²SCAN+rVV10, 76 bound states moved by 0.06 eV on average (5% of the binding), and three were lower by 0.2 to 0.9 eV. 126 reactions' tops moved by 0.15 eV (13% of their mean distance from the gas's level): 12 were lower by 0.2 to 1.3 eV, and 14 higher by 0.2 to 1.0. So the fastest rate at 250 °C moved over a hundredfold on 17 of 75 faces. Both searches share their potentials and their rules for sites, and can miss the same path. These are calculated steps on ideal slabs, and no forecast of whether or where a film grows, even where the methods agree. A rule that we built on such steps called 22 of 50 published cases of selective deposition rightly (44%), where always saying “no selectivity” gets 25."], "members": [{"member": "amorphous Al₂O₃ with 7.2 OH per nm²", "r²SCAN+rVV10": -0.58, "rev-vdW-DF2": -0.48, "optB88-vdW": -0.73, "HSE06-D3(BJ)": -0.62}, {"member": "amorphous SiO₂ with 4.1 OH per nm²", "r²SCAN+rVV10": -0.56, "rev-vdW-DF2": -0.5, "optB88-vdW": -0.74, "HSE06-D3(BJ)": -0.64}, {"member": "amorphous Si₃N₄ with 4.3 NH₂ and 4.3 NH per nm²", "r²SCAN+rVV10": -0.54, "rev-vdW-DF2": -0.45, "optB88-vdW": -0.72, "HSE06-D3(BJ)": -0.6}, {"member": "bare TiN(100)", "note": "It's held by a transfer of charge, with no bond, and so this depends on its coverage.", "r²SCAN+rVV10": -1.25, "rev-vdW-DF2": -0.87, "optB88-vdW": -1.12}]}, {"quantity": "the energy of the fastest reaction's top on the full layer, from the reactants, in eV"}, {"quantity": "the whole precursor's adsorption energy on the layer with one molecule missing, in eV", "methods_and_checks": ["Plane-wave PAW DFT on slabs in the DFT code. Learned potentials proposed the structures, r²SCAN+rVV10 converged them, and any other method is a single point on those. Energies have no zero-point terms. Each member has the fastest of its searched reactions, by transition-state theory at 250 °C and 10 Pa, so the sort can change along the series. A product can fall back until its by-product leaves, or until a further step uses it up, which is assumed to take a second. An H atom that splits off an arriving molecule on a metal is assumed not to return. The layer is one packing in a small periodic cell, on an ideal slab, and a missing molecule repeats in every cell. A real layer has a range of gaps, and boundaries and dirt, and can spread aside to make room. A co-reactant can also change it, as by hydrolysing a silane's remaining ligands. So these numbers don't say whether a real film grows. No barrier in a layer has been checked against a measurement. Forty cases on layers were searched again, from another seed and with twice the effort. In r²SCAN+rVV10, 76 bound states moved by 0.06 eV on average (5% of the binding), and three were lower by 0.2 to 0.9 eV. 126 reactions' tops moved by 0.15 eV (13% of their mean distance from the gas's level): 12 were lower by 0.2 to 1.3 eV, and 14 higher by 0.2 to 1.0. So the fastest rate at 250 °C moved over a hundredfold on 17 of 75 faces. Both searches share their potentials and their rules for sites, and can miss the same path. These are calculated steps on ideal slabs, and no forecast of whether or where a film grows, even where the methods agree. A rule that we built on such steps called 22 of 50 published cases of selective deposition rightly (44%), where always saying “no selectivity” gets 25."], "members": [{"member": "amorphous Al₂O₃ with 7.2 OH per nm²", "r²SCAN+rVV10": -1.06, "rev-vdW-DF2": -0.91, "optB88-vdW": -1.27, "HSE06-D3(BJ)": -1.11}, {"member": "amorphous SiO₂ with 4.1 OH per nm²", "r²SCAN+rVV10": -0.77, "rev-vdW-DF2": -0.76, "optB88-vdW": -0.92, "HSE06-D3(BJ)": -0.87}, {"member": "amorphous Si₃N₄ with 4.3 NH₂ and 4.3 NH per nm²", "r²SCAN+rVV10": -0.51, "rev-vdW-DF2": -0.46, "optB88-vdW": -0.71, "HSE06-D3(BJ)": -0.66}, {"member": "bare TiN(100)", "note": "It's held by a transfer of charge, with no bond, and so this depends on its coverage.", "r²SCAN+rVV10": -1.58, "rev-vdW-DF2": -1.25, "optB88-vdW": -1.62}]}, {"quantity": "the energy of the fastest reaction's top on the layer with one molecule missing, from the reactants, in eV"}]}